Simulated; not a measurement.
{"property": "nucleation of a metal on a surface: a small cluster, flat against heaped", "metal": "W", "atoms": 2, "substrate": "TiN(111), with a full layer of O in the places of the next N, and H on one O in three", "series": ["W clusters on TiN(111), with a full layer of O in the places of the next N, and H on one O in three, by the number of atoms", "Clusters of 2 atoms on TiN(111), with a full layer of O in the places of the next N, and H on one O in three, by the metal", "Clusters of 2 W atoms, by the substrate"], "slab": "The slab was cut from the bulk crystal, with 7 atomic layers, of which 4 are Ti. The lowest 3 are held at the bulk's places. A held layer of O covers its back. Its cell has 112 atoms. The full, ordered layer is an idealised ending.", "method": "Plane-wave PAW DFT, with a dipole correction, a 3×3 k-mesh and 0.15 eV of Gaussian smearing, from which the energies are extrapolated to none. r²SCAN+rVV10 (cutoff 570 eV) chose the structures. RPBE (510 eV) and PBEsol (510 eV) relaxed those again wherever they give a value, with no wider search. All are on r²SCAN+rVV10's lattice. In the DFT code each final energy had a search for lower electronic states with collinear spins, which doesn't try every magnetic order. There is no spin–orbit, zero-point or thermal term, and no vibrations were calculated. The free atom is in each method's lowest state, which needn't be the real atom's.", "search": "The learned potentials PET-MAD-S v1.6.0 and PET-OMat-S v1.0.0 (with D3) and a third one relaxed 350 random, grown and altered starts, and any that split or came within 4.3 Å of its periodic image was dropped. r²SCAN+rVV10 at 450 eV on a 2×2 k-mesh shifted off Γ began to relax 17 of their low structures, and went on with 8, of which 3 had the full settings. A potential also chose some of the relaxations' steps, but every structure here ends on DFT's own forces (at most 0.06 eV/Å, or 0.08 in the other relaxed methods).", "definitions": "A cluster is heaped if an atom sits on top of others, or stands over 1.2 Å above one and clearly further from the slab, so an upright one counts. Any other is called flat, and can be tilted, puckered or even three-dimensional. Either may be a saddle. One under which a bond of the slab has parted counts apart, as reacted. Reactions, alloying and defects weren't searched for. But for their difference, the energies are of the lower of flat and heaped, and a positive binding is a gain.", "known_errors": "This method missed our own marks against measurements. In r²SCAN+rVV10, dimers' binding on metals had a median error of 47% (0.09 eV; always guessing the measured median gives 34%), too strong in 6 of 14, with the right sign in 10 of 11 changes over 0.1 eV. Lone atoms' binding, nearly all on metals, had a median error of 26% (0.53 eV; always guessing the measured median gives 15%), too strong in 21 of 26, with the right sign in 48 of 62 changes over 0.1 eV. Whether the flat cluster of six is the lower gave the observed wetting in 50 of 59 pairs, and wrongly said 'wets' in 9 and 'does not wet' in 0, while guessing that metals alone are wetted gets 50. No nitride, silica or passivated face was among these. A search of twice the effort from another seed, on 25 random pairs of this sort, ended over 0.1 eV lower for 8 of 129 structures and as much higher for 1 (by at most 1.2 eV, or 11% of that one's binding against free atoms). It found 6 forms that the first hadn't, and missed 3. With a denser mesh (and a metal one layer thicker) or a wider sheet, the binding per atom of 12 clusters of four against free atoms moved by at most 0.09 eV (2%). Heaped less flat moved by at most 0.11 eV (10% of its mean size), but for one case whose new search missed the lowest heap, by 2.0 eV.", "doubts": ["Some of these results are doubtful; see the notes after them."], "energies_eV": {"heaped less flat, for the whole cluster (positive if flat is lower)": {"r²SCAN+rVV10": 0.49, "RPBE": 0.16, "PBEsol": 0.16}, "binding per atom, against lone adatoms": {"r²SCAN+rVV10": 0.76, "PBEsol": 0.31}, "binding of the last atom, against a lone adatom": {"r²SCAN+rVV10": 1.52, "PBEsol": 0.63}, "energy per atom over the bulk metal": {"r²SCAN+rVV10": 5.08, "RPBE": 4.76, "PBEsol": 5.17}, "binding per atom, against free atoms": {"r²SCAN+rVV10": 3.28, "RPBE": 2.9, "PBEsol": 3.97}}, "agreement_on_the_sign": {"heaped less flat, for the whole cluster (positive if flat is lower)": "all 3 methods agree", "binding per atom, against lone adatoms": "all 2 methods agree"}, "reacted_over_the_lowest_intact_in_r²SCAN+rVV10_eV": -3.26, "structures_in_r²SCAN+rVV10": {"surface_cell_ang": [[10.35, 0.0], [-5.17, 8.96]], "flat": {"shape": "a line", "raised_atoms": 0, "distances_between_neighbours_ang": [2.17], "each_atom's_nearest_in_the_slab_ang": ["O 2.04", "O 2.00"], "heights_over_the_clean_slab's_highest_atom_but_H_ang": [1.98, 1.97], "largest_move_of_a_slab_atom_but_H_ang": 0.11, "bader_charge_e": 0.87, "atoms'_Hirshfeld_moments_muB": [2.3, -1.7], "moment_of_the_cell_muB": 0.7, "work_function_eV": 3.66, "binding_within_the_cluster_lifted_off_and_frozen_eV": 3.74, "binding_of_that_frozen_cluster_to_the_slab_eV": 2.81, "distance_to_its_periodic_image_ang": 8.5, "atoms_from_its_middle_ang": ["W -0.94 0.54 0.00", "W 0.94 -0.54 0.00"], "nearest_slab_atoms_ang": ["O 1.24 -0.72 -1.98", "O -1.35 0.78 -1.98", "H -1.31 -2.17 -1.02", "H 1.23 2.23 -1.02"]}, "heaped": {"shape": "a line", "raised_atoms": 1, "distances_between_neighbours_ang": [2.19], "each_atom's_nearest_in_the_slab_ang": ["H 2.58", "O 2.01, O 2.02"], "heights_over_the_clean_slab's_highest_atom_but_H_ang": [3.1, 1.33], "largest_move_of_a_slab_atom_but_H_ang": 0.16, "bader_charge_e": 0.85, "atoms'_Hirshfeld_moments_muB": [2.5, -0.8], "moment_of_the_cell_muB": 1.6, "work_function_eV": 3.46, "binding_within_the_cluster_lifted_off_and_frozen_eV": 3.72, "binding_of_that_frozen_cluster_to_the_slab_eV": 2.35, "distance_to_its_periodic_image_ang": 9.2, "atoms_from_its_middle_ang": ["W -0.33 -0.55 0.89", "W 0.33 0.55 -0.89"], "nearest_slab_atoms_ang": ["O -1.13 1.04 -2.18", "O 1.50 -0.48 -2.17", "H -1.00 -1.77 -1.29", "O 1.49 2.55 -2.14", "H 1.68 2.89 -1.26", "Ti -0.24 -0.45 -3.41", "O -1.12 -1.98 -2.25", "Ti -0.33 2.57 -3.37", "Ti 2.42 0.98 -3.37"]}, "reacted": {"shape": "a line", "distances_between_neighbours_ang": [2.22], "each_atom's_nearest_in_the_slab_ang": ["H 1.74, O 1.96, O 2.15", "H 1.72, O 1.97"], "heights_over_the_clean_slab's_highest_atom_but_H_ang": [1.46, 1.56], "slab_bonds_parted": {"H–O": 2}, "largest_move_of_a_slab_atom_but_H_ang": 0.23, "bader_charge_e": 2.4, "atoms'_Hirshfeld_moments_muB": [-0.4, 0.8], "moment_of_the_cell_muB": 0.4, "work_function_eV": 4.2, "distance_to_its_periodic_image_ang": 8.3, "atoms_from_its_middle_ang": ["W 0.82 0.75 -0.05", "W -0.82 -0.75 0.05"], "nearest_slab_atoms_ang": ["H -0.29 -1.54 1.48", "H 0.28 1.61 1.36", "O -0.11 1.59 -1.57", "O -0.21 -1.64 -1.60", "O 2.30 0.01 -1.43", "O -2.53 -0.08 -1.47", "Ti 0.69 -0.05 -2.73", "Ti -1.94 -1.58 -2.69", "O 2.40 2.94 -1.61"]}}, "lone_adatom": {"binding_against_the_free_atom_eV": {"r²SCAN+rVV10": 2.52, "PBEsol": 3.66}, "in_r²SCAN+rVV10": {"each_atom's_nearest_in_the_slab_ang": ["O 1.95, O 1.96, O 2.03"], "heights_over_the_clean_slab's_highest_atom_but_H_ang": [0.76], "largest_move_of_a_slab_atom_but_H_ang": 0.82, "bader_charge_e": 1.04, "atoms'_Hirshfeld_moments_muB": [0.5], "moment_of_the_cell_muB": 0.6, "work_function_eV": 3.23}}, "free_atom's_unpaired_electrons": {"r²SCAN+rVV10": 6.0, "RPBE": 6.0, "PBEsol": 6.0}, "bulk_metal_cohesive_energy_eV": {"r²SCAN+rVV10": 8.35, "RPBE": 7.66, "PBEsol": 9.14}, "clean_slab_in_r²SCAN+rVV10": {"work_function_eV": 3.55}, "notes_on_the_results": {"doubts": ["With 1 and 2 W a reacted structure lies lower in r²SCAN+rVV10, so the intact ones that the energies use are only metastable."]}, "run_times": ["relaxations with a learned potential, and not DFT, 6 runs (113 to 114 atoms): 1 to 13 s each on one shared H100.", "search for a cluster's structures on the learned potential PET-MAD-S v1.6.0, 2 runs (113 to 114 atoms): 387 to 629 s each on 8 vCPUs (AMD EPYC, Intel Xeon).", "search for a cluster's structures on the learned potential PET-OMat-S v1.0.0, 2 runs (113 to 114 atoms): 236 to 383 s each on 8 vCPUs (AMD EPYC, Intel Xeon).", "r²SCAN+rVV10 points of a first look at a cluster, in the DFT code, 8 runs (113 to 114 atoms): 142 to 314 s each on 16 vCPUs (AMD EPYC, AMD EPYC 9755, Intel Xeon, Intel Xeon Platinum 8488C).", "r²SCAN+rVV10 points of a first look at a cluster (first steps chosen on PET-MAD-S v1.6.0, corrected to them), in the DFT code, 6 runs (113 to 114 atoms): 120 to 872 s each on 16 vCPUs (AMD EPYC, Intel Xeon).", "r²SCAN+rVV10 points of a first look at a cluster (first steps chosen on PET-OMat-S v1.0.0, corrected to them), in the DFT code, 10 runs (113 to 114 atoms): 143 to 380 s each on 16 vCPUs (AMD EPYC, Intel Xeon, Intel Xeon 6975P-C).", "r²SCAN+rVV10 points that relax a cluster (first steps chosen on PET-MAD-S v1.6.0, corrected to them), in the DFT code, 2 runs (114 atoms): 115 to 331 s each on 16 vCPUs (AMD EPYC 9755, Intel Xeon).", "r²SCAN+rVV10 points that relax a cluster (first steps chosen on PET-OMat-S v1.0.0, corrected to them), in the DFT code, 5 runs (113 to 114 atoms): 139 to 1,283 s each on 16 vCPUs (AMD EPYC, Intel Xeon, Intel Xeon Platinum 8488C).", "r²SCAN+rVV10 points that relax a cluster, in the DFT code, 2 runs (114 atoms): 221 to 429 s each on 16 vCPUs (AMD EPYC, AMD EPYC 9755).", "r²SCAN+rVV10 points that relax a cluster, with the search for lower states (first steps chosen on PET-MAD-S v1.6.0, corrected to them), in the DFT code, 3 runs (113 to 114 atoms): 582 to 2,053 s each on 32 vCPUs (AMD EPYC, AMD EPYC 9755, Intel Xeon).", "r²SCAN+rVV10 points that relax a cluster, with the search for lower states (first steps chosen on PET-OMat-S v1.0.0, corrected to them), in the DFT code, 3 runs (113 to 114 atoms): 661 to 1,732 s each on 32 vCPUs (AMD EPYC 9755, Intel Xeon).", "RPBE points that relax a cluster, with the search for lower states (first steps chosen on PET-MAD-S v1.6.0, corrected to them), in the DFT code (114 atoms): 450 s on 32 vCPUs (Intel Xeon).", "PBEsol points that relax a cluster, with the search for lower states (first steps chosen on PET-MAD-S v1.6.0, corrected to them), in the DFT code (114 atoms): 1,535 s on 32 vCPUs (AMD EPYC 9755).", "r²SCAN+rVV10 single points of a cluster lifted off its slab, with the search for lower states, in the DFT code, 2 runs (2 atoms): 144 to 171 s each on 8 vCPUs (AMD EPYC).", "RPBE points that relax a cluster, with the search for lower states (first steps chosen on PET-OMat-S v1.0.0, corrected to them), in the DFT code, 2 runs (113 to 114 atoms): 793 to 1,903 s each on 32 vCPUs (AMD EPYC, Intel Xeon).", "PBEsol points that relax a cluster, with the search for lower states (first steps chosen on PET-OMat-S v1.0.0, corrected to them), in the DFT code, 2 runs (113 to 114 atoms): 472 to 1,661 s each on 32 vCPUs (AMD EPYC, AMD EPYC 9755).", "r²SCAN+rVV10 relaxation of a clean slab (112 atoms): 1,338 s on 16 vCPUs (Intel Xeon).", "test of whether clusters break a slab's bonds, on the learned potential PET-MAD-S v1.6.0 (116 atoms): 214 s on 4 vCPUs (Intel Xeon).", "test of whether clusters break a slab's bonds, on the learned potential PET-OMat-S v1.0.0 (116 atoms): 143 s on 4 vCPUs (Intel Xeon).", "drawing of a cluster's random starts, 14 runs (113 to 118 atoms): 3 to 4 s each on 4 vCPUs (AMD EPYC, Intel Xeon).", "r²SCAN+rVV10 points that relax a cluster (first steps chosen on PET-MAD-S v1.6.0, corrected to them), in the DFT code (113 atoms): 366 s on 8 vCPUs (Intel Xeon).", "r²SCAN+rVV10 points that relax a cluster, with the search for lower states, in the DFT code, 3 runs (113 atoms): 661 to 5,748 s each on 32 vCPUs (AMD EPYC, AMD EPYC 9755, Intel Xeon).", "RPBE relaxation of a clean slab, 2 runs (112 atoms): 77 to 410 s each on 16 vCPUs (AMD EPYC, Intel Xeon 6975P-C).", "PBEsol relaxation of a clean slab, 2 runs (112 atoms): 37 to 466 s each on 16 vCPUs (AMD EPYC, Intel Xeon).", "r²SCAN+rVV10 single point of a clean slab, with the search for lower states, in the DFT code (112 atoms): 1,748 s on 16 vCPUs (AMD EPYC 9755).", "r²SCAN+rVV10 states of a free atom in the DFT code (1 atoms): 43 s on 8 vCPUs (AMD EPYC).", "r²SCAN+rVV10 relaxation of a bulk metal in the DFT code (1 atoms): 11 s on 8 vCPUs (AMD EPYC).", "RPBE single point of a clean slab, with the search for lower states, in the DFT code (112 atoms): 424 s on 16 vCPUs (Intel Xeon).", "RPBE states of a free atom in the DFT code (1 atoms): 16 s on 8 vCPUs (AMD EPYC).", "RPBE relaxation of a bulk metal in the DFT code (1 atoms): 8 s on 8 vCPUs (AMD EPYC).", "PBEsol single point of a clean slab, with the search for lower states, in the DFT code (112 atoms): 384 s on 16 vCPUs (Intel Xeon).", "PBEsol states of a free atom in the DFT code (1 atoms): 14 s on 8 vCPUs (AMD EPYC).", "PBEsol relaxation of a bulk metal in the DFT code (1 atoms): 8 s on 8 vCPUs (AMD EPYC)."]}